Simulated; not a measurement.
{"formula": "Y2Au3Si", "space_group": "Fmmm", "property": "Bader charges", "method": {"name": "r²SCAN, with Bader's analysis of the density", "program": "our DFT code", "known_error": "In our tests on over 100 crystals, our DFT code's and VASP's mean charges of an element differed by 0.01 e in the median, and by about 0.3 e at most, in perchlorates, where our DFT code's match a calculation with all the electrons."}, "notes": ["A Bader charge is not an oxidation state: in a salt it's usually smaller, and in an alloy it also counts how the atoms share the space.", "Our own script averages the atoms' charges, and gives any maximum of the density on a bond between two like atoms of a non-metal or metalloid to those atoms.", "Electrons between the atoms, as in an electride, count as an atom's unless the density has a maximum there.", "The values leave out spin–orbit coupling."], "structure": {"cell": {"a": 7.214, "b": 8.973, "c": 15.611}, "sites": [["Y", "8f", 0.25, 0.25, 0.25], ["Y", "8g", 0.2395, 0, 0], ["Au", "8i", 0, 0, 0.176], ["Au", "16m", 0, 0.2366, 0.4128], ["Si", "8i", 0, 0, 0.3351]], "relaxed_in": "r²SCAN", "starting_structure": "a guess, made by putting other elements into a known structure and scaling its cell"}, "values": {"mean_charges_e": {"Y": 1.84, "Au": -1.2, "Si": -0.08}, "mean_basin_volumes_Å3": {"Y": 15.1, "Au": 25.8, "Si": 18.7}}, "ground_state": {"method": "r²SCAN", "program": "our DFT code", "energy_above_hull_meV_per_atom": 54, "magnetic_order": "none"}, "run_times": {"this_property": ["Our DFT code, r²SCAN single point with Bader charges (12 atoms, 384 k-points): 17 s on 16 vCPUs (AMD EPYC)."]}}